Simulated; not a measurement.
{"formula": "V11Al", "space_group": "Immm", "property": "Bader charges", "method": {"name": "r²SCAN, with Bader's analysis of the density", "program": "our DFT code", "known_error": "In our tests on over 100 crystals, our DFT code's and VASP's mean charges of an element differed by 0.01 e in the median, and by about 0.3 e at most, in perchlorates, where our DFT code's match a calculation with all the electrons."}, "notes": ["Sites are numbered by element in the order of the structure's list, and are given only where an element's atoms differ by 0.05 e or more.", "A Bader charge is not an oxidation state: in a salt it's usually smaller, and in an alloy it also counts how the atoms share the space.", "Our own script averages the atoms' charges, and gives any maximum of the density on a bond between two like atoms of a non-metal or metalloid to those atoms.", "Electrons between the atoms, as in an electride, count as an atom's unless the density has a maximum there.", "The remaining notes are on the crystal's structure and ground state.", "r²SCAN can give a metal moments that are too large, or that the real one lacks, and can choose the wrong order."], "structure": {"cell": {"a": 4.263, "b": 6.03, "c": 12.776}, "sites": [["V", "2a", 0, 0, 0], ["V", "4h", 0, 0.268, 0.5], ["V", "4i", 0, 0, 0.3375], ["V", "4j", 0.5, 0, 0.1683], ["V", "8l", 0, 0.2431, 0.1725], ["Al", "2d", 0.5, 0, 0.5]], "relaxed_in": "r²SCAN", "starting_structure": "a guess, made by putting other elements into another crystal's structure, and relaxing or resizing it with learned potentials"}, "values": {"mean_charges_e": {"V": 0.04, "Al": -0.39}, "charges_of_unlike_sites_e": {"V1": 0.04, "V2": -0.04, "V3": 0.06, "V4": 0.05, "V5": 0.05}, "mean_basin_volumes_Å3": {"V": 13.5, "Al": 15.6}}, "ground_state": {"method": "r²SCAN", "program": "our DFT code", "energy_above_hull_meV_per_atom": 16, "magnetic_order": "antiferromagnetic"}, "run_times": {"this_property": ["Our DFT code, r²SCAN single point with Bader charges (12 atoms, 540 k-points, spin-polarised): 71 s on 16 vCPUs (AMD EPYC)."]}}